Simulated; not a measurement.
{"title": "Ordered monolayers of R–NH₂ (R = dodecyl) on bare α-Al₂O₃(0001)", "method": "Plane-wave PAW DFT in VASP 6.6.1, at 0 K with no vibrations. rev-vdW-DF2 relaxed the structures, and r²SCAN+rVV10, optB88-vdW and BEEF-vdW are single points on those. The three vdW-DFs use VASP's recommended PAW datasets at 500 eV, and r²SCAN+rVV10 harder ones at 600 eV. The single points have real-space projectors, a dipole correction and on a metal a finer mesh of k-points than the relaxations. Smearing is Gaussian, of 0.15 eV on a metal and otherwise 0.03, and energies are extrapolated to none. At each density, rigid molecules with extended chains were packed from random starts, the learned potential PET-MAD-S with D3 relaxed and varied the best of those, and DFT relaxed the lowest few. The free molecule is the lowest of up to four conformers, with its chain extended. A second search on the potential began from the lowest arrangements of the heads and their protons that it had found with ethyl tails.", "known_errors": "This kind of calculation missed our marks against measured monolayers, each of which was compared at its measured density, or else at the one with the lowest energy per molecule. For 33 layers the change of work function was off by 0.5 to 0.6 eV (69 to 87%, by the functional), mostly too negative, which is about as poor as guessing one value. Only 8 of those were measured from a clean face, and there rev-vdW-DF2 was off by 0.4 eV (56%). The tilts of 22 were off by 23° (109%), mostly too large. The thicknesses of 13 were off by 18%, and the densities of 18 by 19%, both mostly too small. The energies are unchecked. A second, harder search of 55 random layers found a packing over 0.1 eV lower for 3 of them, by up to 0.3 eV (16%). It moved their changes of work function, which depend strongly on the packing, by about 0.14 eV (12%) on average, and by up to 1.6 eV. Finer k-points moved 16 layers' energies by at most 0.02 eV (0.3% on average). The layer is a perfect crystal with at most three molecules in its cell, on a flat face. So small a cell can space the heads unevenly, which overstates a layer's crowding. A real layer has disordered chains, domains and pinholes, and may rebuild the face, as thiolates do on Cu, Ag and Au by binding adatoms. The search started from the stated form of the head, with acidic protons free to move, so another form may be lower. No barrier to forming the layer, or to its falling apart, was calculated. The energies leave out the entropy that a gas loses on binding, and any solvent, so they don't by themselves say which density forms. ", "face": {"name": "bare α-Al₂O₃(0001)", "made": "The slab was cut from the bulk crystal, with 4 Al–O₃–Al layers, of which the lowest is held. Its back is bare and relaxed. It keeps the lattice constants of r²SCAN+rVV10, and was relaxed again in each layer's own cell."}, "molecule": {"formula": "C₁₂H₂₇N", "smiles": "NCCCCCCCCCCCC", "R": "dodecyl"}, "equation": "R–NH₂ → RNH₂*", "notation": "* marks what is on the face, and a negative energy is downhill from the clean face and the gas. A tilt is from the face's normal, and the thickness runs from the clean face's highest atom to each molecule's highest, both other than H, and is averaged over the cell's molecules. The change of work function is that of the vacuum level over the face, against that under the slab. It leaves out band bending.", "layers": [{"molecules_per_nm²": 5.11, "area_per_molecule_Å²": 19.6, "molecules_in_the_cell": 1, "k_points": "4×4", "energy_of_the_equation_per_molecule_eV": {"rev-vdW-DF2": -2.33, "r²SCAN+rVV10": -2.46, "optB88-vdW": -2.83, "BEEF-vdW": -1.76}, "energy_per_area_in_rev-vdW-DF2_eV_per_nm²": -11.9, "change_of_work_function_eV": {"rev-vdW-DF2": -3.68, "r²SCAN+rVV10": -3.73, "optB88-vdW": -3.71, "BEEF-vdW": -3.71}, "tilt_of_each_tail_degrees": [32], "thickness_Å": 14.9, "gauche_bonds_within_the_cell's_tails": 0, "each_molecule's_bonds_to_the_face_Å": ["N–Al 2.03"], "packings_relaxed_with_the_potential": 204, "DFT's_other_packings_above_it_eV_per_molecule": [0.0, 0.07]}, {"molecules_per_nm²": 3.41, "area_per_molecule_Å²": 29.3, "molecules_in_the_cell": 2, "k_points": "2×4", "energy_of_the_equation_per_molecule_eV": {"rev-vdW-DF2": -2.64, "r²SCAN+rVV10": -2.79, "optB88-vdW": -3.11, "BEEF-vdW": -2.18}, "energy_per_area_in_rev-vdW-DF2_eV_per_nm²": -9.0, "change_of_work_function_eV": {"rev-vdW-DF2": -2.34, "r²SCAN+rVV10": -2.33, "optB88-vdW": -2.35, "BEEF-vdW": -2.35}, "tilt_of_each_tail_degrees": [54, 54], "thickness_Å": 10.7, "gauche_bonds_within_the_cell's_tails": 0, "each_molecule's_bonds_to_the_face_Å": ["N–Al 2.01", "N–Al 1.97"], "packings_relaxed_with_the_potential": 236, "DFT's_other_packings_above_it_eV_per_molecule": [0.08, 0.12]}, {"molecules_per_nm²": 2.56, "area_per_molecule_Å²": 39.1, "molecules_in_the_cell": 1, "k_points": "2×4", "energy_of_the_equation_per_molecule_eV": {"rev-vdW-DF2": -2.74, "r²SCAN+rVV10": -2.9, "optB88-vdW": -3.19, "BEEF-vdW": -2.34}, "energy_per_area_in_rev-vdW-DF2_eV_per_nm²": -7.0, "change_of_work_function_eV": {"rev-vdW-DF2": -1.74, "r²SCAN+rVV10": -1.71, "optB88-vdW": -1.75, "BEEF-vdW": -1.75}, "tilt_of_each_tail_degrees": [64], "thickness_Å": 8.6, "gauche_bonds_within_the_cell's_tails": 0, "each_molecule's_bonds_to_the_face_Å": ["N–Al 1.97"], "packings_relaxed_with_the_potential": 240, "DFT's_other_packings_above_it_eV_per_molecule": [0.01, 0.15]}], "between_the_densities": {"molecules_per_nm²_with_the_lowest_energy_per_molecule": {"rev-vdW-DF2": 2.56, "r²SCAN+rVV10": 2.56, "optB88-vdW": 2.56, "BEEF-vdW": 2.56}, "one_density_is_within_0.05_eV_of_the_lowest_in_every_method": true, "energy_of_each_added_molecule_eV": {"from 2.56 to 3.41 per nm²": {"rev-vdW-DF2": -2.3, "r²SCAN+rVV10": -2.5, "optB88-vdW": -2.9, "BEEF-vdW": -1.7}, "from 3.41 to 5.11 per nm²": {"rev-vdW-DF2": -1.7, "r²SCAN+rVV10": -1.8, "optB88-vdW": -2.3, "BEEF-vdW": -0.9}}, "note": "An added molecule's energy is a small difference between two layers, which magnifies their errors several times."}, "structure_of_one_layer": {"molecules_per_nm²": 5.11, "cell_Å": [[4.491, -1.556, 0.0], [-0.898, 4.668, 0.0], [0.0, 0.0, 42.0]], "atoms_Å": ["Al 0.00 0.00 1.00 held", "O 2.92 -0.97 1.14 held", "O 3.87 1.45 1.14 held", "O 1.30 1.07 1.14 held", "Al 0.90 2.59 2.00 held", "Al 2.70 0.52 2.31", "O 0.61 4.04 3.30", "O -0.22 1.62 3.29", "O 2.30 2.11 3.30", "Al 0.00 -0.00 4.19", "Al 0.90 2.59 4.63", "O -0.62 3.20 5.51", "O 1.10 0.97 5.51", "O 2.20 3.60 5.51", "Al 2.69 0.51 6.51", "Al -0.00 -0.01 6.78", "O 2.48 1.97 7.67", "O 1.52 -0.44 7.64", "O 4.09 -0.08 7.78", "Al 0.91 2.58 8.03", "N 2.26 -1.54 9.94", "C 1.20 -0.82 10.67", "C 1.64 -0.26 12.02", "C 0.51 0.46 12.75", "C 0.91 0.96 14.14", "C -0.22 1.66 14.89", "C 0.18 2.14 16.28", "C -0.95 2.84 17.04", "C -0.55 3.29 18.44", "C -1.68 3.98 19.20", "C -1.30 4.43 20.61", "C -2.44 5.10 21.36", "C -2.06 5.51 22.79", "H 2.72 -2.25 10.51", "H 2.98 -0.88 9.58", "H 0.85 -0.03 9.98", "H 0.35 -1.51 10.81", "H 2.02 -1.08 12.65", "H 2.49 0.44 11.87", "H 0.15 1.31 12.14", "H -0.35 -0.23 12.85", "H 1.26 0.10 14.75", "H 1.77 1.64 14.06", "H -1.09 0.98 14.96", "H -0.57 2.53 14.29", "H 1.04 2.82 16.21", "H 0.53 1.27 16.88", "H -1.30 3.71 16.45", "H -1.82 2.15 17.11", "H 0.32 3.98 18.37", "H -0.20 2.42 19.02", "H -2.03 4.86 18.62", "H -2.55 3.30 19.26", "H -0.43 5.12 20.56", "H -0.95 3.55 21.19", "H -2.77 5.99 20.80", "H -3.30 4.41 21.40", "H -1.21 6.22 22.78", "H -2.90 6.00 23.31", "H -1.75 4.64 23.39"]}, "run_times": ["rev-vdW-DF2 relaxation of a molecule in VASP, with the learned potential PET-MAD-S choosing the steps, 2 runs (40 atoms): 335 to 375 s each on 32 vCPUs (AMD EPYC).", "single points of a molecule in VASP, in rev-vdW-DF2, optB88-vdW, BEEF-vdW (40 atoms): 439 s on 32 vCPUs (AMD EPYC).", "single points of a molecule in VASP, in r²SCAN+rVV10 (40 atoms): 391 s on 32 vCPUs (AMD EPYC).", "search over packings with the learned potential PET-MAD-S and D3, 12 runs (30 to 80 atoms): 122 to 412 s each on 16 vCPUs (AMD EPYC, Intel Xeon).", "rev-vdW-DF2 relaxation in VASP, with the learned potential PET-MAD-S choosing the steps, 12 runs (60 to 140 atoms): 648 to 1,801 s each on 32 vCPUs (AMD EPYC).", "rev-vdW-DF2 relaxation in VASP, with the learned potential PET-MAD-S choosing the steps, 4 runs (20 to 40 atoms): 443 to 859 s each on 16 vCPUs (AMD EPYC).", "single points in VASP, in rev-vdW-DF2, optB88-vdW, BEEF-vdW, 4 runs (60 to 140 atoms): 646 to 1,157 s each on 32 vCPUs (AMD EPYC).", "single points in VASP, in r²SCAN+rVV10, 6 runs (20 to 140 atoms): 375 to 1,373 s each on 32 vCPUs (AMD EPYC).", "single points in VASP, in rev-vdW-DF2, with spin, 3 runs (60 to 140 atoms): 405 to 1,455 s each on 32 vCPUs (AMD EPYC).", "single points in VASP, in rev-vdW-DF2, optB88-vdW, BEEF-vdW, 2 runs (20 to 40 atoms): 427 to 728 s each on 16 vCPUs (AMD EPYC).", "search over packings with the learned potential PET-MAD-S and D3, 6 runs (80 to 140 atoms): 302 to 817 s each on 32 vCPUs (AMD EPYC, Intel Xeon)."]}